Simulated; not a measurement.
{"property": "local vibrational modes of a defect", "host": "4H-SiC", "formula": "SiC", "defect": "B on a site of C paired with an interstitial F", "symbol": "B_C–F_i", "charge": "+4", "space_group_of_the_host": "P6_3mc", "series": ["Local modes of B on a site of C paired with another defect, in 4H-SiC", "Local modes of B_C–F_i in 4H-SiC, by charge", "Local modes of B_C–F_i(+4) across hosts"], "method": "Every value is calculated by DFT, and not measured, in the plane-wave PAW program VASP 6.6.1, and is in the meta-GGA r²SCAN unless it's under another method's name. The cell has 160 sites, on the lattice of r²SCAN in our DFT code, with one mean-value k-point, a cutoff of 500 eV and the PAW files B_GW, C_GW_new, F_GW_new and Si. Its charge has a uniform background, and its forces no correction for that. Each run began with a rough one in PBEsol, from neutral atoms, whose mismatch in charge can set off a BRMIX warning there. The form and spin that it starts from were the lowest at this charge in HSE06, in a search of many sites, shapes and spins in our DFT code, on an earlier build, in which this charge is stable for some Fermi levels. That leaves out states whose carrier spreads into the host's bands. Such a search misses a lower form in about 4% of cases. r²SCAN relaxed that start, and moved each light atom (B#1 and F#2) by ±0.02 Å along three axes. The other force constants began as the perfect supercell's in r²SCAN, with guessed springs for new bonds. Those that a local mode needs were then calculated, by further moves along it, until at least 95% of it lay along calculated moves. That analysis is by our own code. To compare methods, r²SCAN, the screened hybrid HSE06 and the GGAs PBEsol and RPBE were each set to relax the defect in a cell of 96 sites with one k-point, and to move one light atom there along its stiffest axis. All keep that one lattice. Each method's own would change its values. There is no dispersion term, spin–orbit coupling, temperature or zero-point expansion of the lattice.", "lab_check": "For modes of heavier atoms, r²SCAN passed a check against 45 measured lines in semiconductors, with none in an oxide. It found no mode for one. Its harmonic values of the rest were 2.0% off on average and 9% at worst, and its changes between defects in one host were 8% off, with the right sign in 269 of the 270 that were over 3%. HSE06 was about 2% off, and PBEsol and RPBE 3 to 4% too low. Over both H and heavier atoms, 45 isotope shifts were 4.6% off. Most of the measured lines were read in abstracts, reviews and tables, and no mode in a gap of the host's bands was among them.", "known_error": "Most defects' modes in such crystals differ by under 3% between this cell and a smaller one. But among those for which the smaller was given up, as here, they differed by up to 15%, and no cell larger than this one was tried. Harder PAW files at 950 eV changed 115 defects' modes by 0.5% on average and 7% at most. Moving every atom changed three defects' by at most 0.2%. A mode near a band's edge can count as local in one cell and not in another, and one can be missed if it's weakly localised, above all in a gap, or if it lies mostly on a displaced neighbour. Under 1,000 cm⁻¹ HSE06's values, which come from its forces, are now and then rough. ", "definitions": "A local mode here lies outside the perfect crystal's phonon bands (over 1% above their top, or in a gap and 2.5% clear of them), and has at least 30% of its kinetic energy on the light atoms and their neighbours. The defect's other atoms may have modes of their own, which are given apart, and only where they were calculated and lie over 2% above the bands. The point group is that of the atoms within about 3 Å of the defect, to 0.05 Å. Modes that it makes degenerate are given as one, at their mean, since the cell's shape and its k-points can split them, and can lower the point group too. Wavenumbers are harmonic unless they're called anharmonic, and are for each element's commonest isotope. Whether a mode shows in infrared absorption or Raman scattering isn't calculated. A light atom's force constants and own wavenumbers are with every other atom held, along its three principal axes, and aren't lines of a spectrum. Its quartiles are those of the wavenumbers among which its kinetic energy along that axis is shared once all atoms move. Inside the host's bands these are rough, since they rest mostly on the perfect crystal's force constants, and are no sharp lines. A small v is a vacancy.", "notes": ["In the search this charge was not stable in r²SCAN, so it may not occur in equilibrium.", "A smaller cell, of 96 sites, was tried first and given up. A light atom's bond came out 1.0% off the search's."], "structure_in_r²SCAN": {"shape": "One B lies between the sites, with 3 C at 1.74 to 1.76 Å and 3 Si at 2.19 to 2.21 Å. One F lies 0.75 Å from a 4-fold site of C, with 2 Si at 1.75 to 1.89 Å. Those two atoms are 2.55 Å apart.", "point_group": "Cs", "atoms_Å": {"B#1": "0.000 0.000 0.000", "F#2": "2.213 -1.271 0.102", "C#3": "0.012 1.693 0.415", "Si#4": "3.455 -1.985 1.099", "C#5": "-1.471 -0.846 0.416", "C#6": "0.144 -0.079 -1.750", "Si#7": "1.751 -1.006 -1.714", "Si#8": "-0.082 -1.853 1.165", "Si#9": "-1.614 0.937 1.167", "Si#10": "1.581 1.002 1.167"}, "largest_force_left_eV/Å": 0.006}, "electrons_in_r²SCAN": {"net_spin_μB": 0, "least_gap_within_one_spin_at_the_k_point_eV": 2.27, "energies_of_other_net_spins_above_it_unrelaxed_with_96_sites_and_one_k_point_eV": {"2 μB": 2.31}}, "top_of_the_host's_phonon_bands_in_r²SCAN": "956 cm⁻¹, from the force constants of a perfect cell of 160 sites. Those lack the long-range field of the longest longitudinal optical waves, which may lie higher, or in a gap. Without that field a gap among the optical bands can also close, and a mode in it then isn't listed.", "local_modes": "In r²SCAN none was found about B#1 and F#2, whose motion is shared among the host's own modes, or only weakly localised.", "light_atoms_in_r²SCAN": [{"atom": "B#1", "neighbours_Å": {"C#3": 1.744, "C#5": 1.747, "C#6": 1.757, "Si#8": 2.19, "Si#9": 2.201, "Si#10": 2.205}, "principal_axes": [{"axis": "-0.80 0.50 0.33", "force_constant_eV/Å²": 13.8, "own_wavenumber_cm⁻¹": 585, "quartiles_cm⁻¹": [480, 600, 630]}, {"axis": "0.26 -0.19 0.94", "force_constant_eV/Å²": 11.7, "own_wavenumber_cm⁻¹": 537, "quartiles_cm⁻¹": [440, 560, 610]}, {"axis": "0.53 0.85 0.03", "force_constant_eV/Å²": 8.72, "own_wavenumber_cm⁻¹": 464, "quartiles_cm⁻¹": [360, 410, 460]}]}, {"atom": "F#2", "neighbours_Å": {"Si#4": 1.745, "Si#7": 1.892}, "angle_between_them_°": 141, "principal_axes": [{"axis": "-0.84 0.48 -0.27", "force_constant_eV/Å²": 15.1, "own_wavenumber_cm⁻¹": 464, "quartiles_cm⁻¹": [350, 460, 530]}, {"axis": "-0.25 0.10 0.96", "force_constant_eV/Å²": 5.15, "own_wavenumber_cm⁻¹": 271, "quartiles_cm⁻¹": [200, 250, 270]}, {"axis": "0.49 0.87 0.04", "force_constant_eV/Å²": 4.66, "own_wavenumber_cm⁻¹": 258, "quartiles_cm⁻¹": [190, 210, 250]}]}], "own_wavenumber_of_B#1_along_its_stiffest_axis": {"by_method_with_96_sites_and_one_k_point_cm⁻¹": {"r²SCAN": 579, "HSE06": 594, "PBEsol": 572, "RPBE": 571}, "methods'_range_as_%_of_their_mean": 3.9}, "bonds_by_method_with_96_sites_and_one_k_point_Å": {"mean from B#1 to C#3, C#5 and C#6": {"r²SCAN": 1.758, "HSE06": 1.749, "PBEsol": 1.748, "RPBE": 1.759}, "F#2–Si#4": {"r²SCAN": 1.733, "HSE06": 1.733, "PBEsol": 1.749, "RPBE": 1.741}}, "host_crystal": {"primitive_cell_Å": ["3.0779 0.0000 0.0000", "-1.5390 2.6655 0.0000", "0.0000 0.0000 10.0772"], "supercell_matrices": {"160 sites": [[0, 4, 0], [2, -1, -1], [-5, -2, 0]], "96 sites": [[4, 2, 0], [-2, 2, 0], [1, 2, 1]]}}, "run_times": ["r²SCAN relaxation, force constants and local modes, in VASP, in the small cell (97 atoms): 7,974 s on 16 vCPUs (Intel Xeon).", "r²SCAN relaxation, force constants and local modes, in VASP, in the main cell (161 atoms): 6,378 s on 16 vCPUs (Intel Xeon).", "r²SCAN relaxation and displacements, in VASP, in the small cell (97 atoms): 516 s on 16 vCPUs (AMD EPYC).", "HSE06 relaxation and displacements, in VASP, in the small cell (97 atoms): 787 s on 32 vCPUs (Intel Xeon).", "PBEsol relaxation and displacements, in VASP, in the small cell (97 atoms): 241 s on 16 vCPUs (AMD EPYC).", "RPBE relaxation and displacements, in VASP, in the small cell (97 atoms): 398 s on 16 vCPUs (AMD EPYC).", "r²SCAN single point at another spin, in VASP, in the small cell (97 atoms): 137 s on 16 vCPUs (AMD EPYC)."]}